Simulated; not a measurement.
{"formula": "Y4S3", "space_group": "C2/m", "property": "plasma frequency and Fermi velocity", "method": {"name": "r²SCAN", "program": "The DFT code and BoltzTraP2 26.3.1", "known_error": "In our tests on 28 metals, its plasma frequencies missed the measured ones by 13% in the median and were mostly too high, most of all in the magnets Fe and FeSn, at 1.7 and 2.6 times the measured."}, "notes": ["BoltzTraP2 interpolated the bands from 2646 irreducible k-points. The sums over the Fermi surface are at 300 K, without spin–orbit coupling. The plasma frequency is Drude's, unscreened. All electrons are taken to have one mean free path λ, which isn't calculated. Correlations that make electrons heavier are left out."], "structure": {"cell": {"a": 12.848, "b": 3.863, "c": 6.693, "beta": 100.49}, "sites": [["Y", "4i", 0.1249, 0, 0.3764], ["Y", "4i", 0.3745, 0, 0.1263], ["S", "2a", 0, 0, 0], ["S", "4i", 0.252, 0, 0.7515]], "relaxed_in": "r²SCAN", "starting_structure": "a guess, made by putting other elements into another crystal's structure, and relaxing or resizing it with learned potentials"}, "values": {"plasma_frequency_eV": 2.92, "rms_fermi_velocity_1e5_m_per_s": 4.08, "resistivity_times_mean_free_path_1e-16_ohm_m2": 24.8, "lowest_plasma_frequency_eV": 2.49, "highest_plasma_frequency_eV": 3.31, "resistivity_times_mean_free_path_along_best_axis_1e-16_ohm_m2": 20.7, "resistivity_times_mean_free_path_along_worst_axis_1e-16_ohm_m2": 32.8}, "ground_state": {"method": "r²SCAN", "program": "dft", "energy_above_hull_meV_per_atom": 1, "magnetic_order": "none"}, "notes_on_the_results": {"notes": ["The plasma frequency is 3.31 eV along b, 2.91 at 12° from [10−1] and 2.49 at 24° from [101], with a root mean square of 2.92. On their own k-mesh, these sums have 0.46 states per eV and atom at the Fermi level.", "The resistivity times λ is 20.7 × 10⁻¹⁶ Ω m² along b, 23.7 at 10° from [10−1] and 32.8 at 25° from [101], with a harmonic mean of 24.8."]}, "run_times": {"this_property": ["r²SCAN single point with band energies, 7 runs (7 atoms, 270 k-points): from 8 s (bands at 121 k-points) to 27 s (bands at 2,646 k-points) on 16 vCPUs (AMD EPYC), summing to 86 s.", "BoltzTraP2, band interpolation and Boltzmann transport, 4 runs (7 atoms, 4 bands): from 3 s (348 irreducible k-points) to 31 s (2,646 irreducible k-points) on 4 vCPUs (Intel Xeon), summing to 46 s.", "Together these used 26 vCPU-minutes."]}}